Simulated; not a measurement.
{"material": "amorphous Si₆₀Y₄₀ oxynitride with 36% N", "family": "silicate, aluminate and oxynitride glasses", "design": {"Al": 0, "Mg": 0, "Sr": 0, "La": 0, "Y": 40, "Sc": 0, "Ta": 0, "Ti": 0, "nitrogen": 36}, "nominal_atomic_percent": {"Si": 23.76, "Y": 15.84, "O": 38.66, "N": 21.75}, "method": "One small cell of this glass, which a learned potential quenched from the melt. r²SCAN in the DFT code relaxed the atoms without spin, in a cell whose volume the potential had set, and HSE06 was run on the result. A gap lies between a cell's highest filled and lowest empty levels at Γ, so tail and defect states count. The formation energy is from the elements' crystals and O₂ and N₂ molecules, with no correction. The quench is many orders of magnitude faster than any real melt's, and the glass has no hydrogen or pores, so a deposited film may be denser or lighter. This composition may crystallise, unmix or lose nitrogen when it is really melted.", "check_against_measurements": "None of these values has been checked against measurements.", "atoms_in_the_cell": {"N": 18, "O": 31, "Si": 20, "Y": 12}, "shows_crystalline_order": false, "formation_energy_ev_per_atom": -2.477, "r2scan_gap_ev": 3.022, "hse06_gap_ev": 3.84, "relaxation": {"converged": true, "steps": 8, "energy_change_ev": -0.155, "largest_force_left_ev_per_angstrom": 0.037}, "structure_from_the_learned_potential": {"cubic_cell_side_angstrom": 10.157, "positions_angstrom": {"N": [[2.675, 0.265, 0.481], [1.122, 5.135, 6.384], [3.618, 5.363, 4.819], [6.234, 2.588, 8.106], [8.954, 2.391, 4.071], [4.861, 9.16, 1.775], [8.013, 4.902, 3.166], [1.611, 6.891, 3.954], [7.957, 8.285, 7.846], [0.287, 4.445, 8.937], [6.027, 0.054, 6.692], [0.907, 1.33, 5.701], [2.843, 8.574, 8.722], [0.067, 9.17, 9.577], [3.874, 2.673, 5.436], [5.262, 0.123, 9.392], [9.13, 7.52, 2.917], [8.821, 0.096, 5.986]], "O": [[7.395, 8.905, 0.262], [2.305, 5.445, 0.53], [9.854, 5.496, 1.205], [0.347, 0.781, 1.523], [0.939, 8.911, 6.816], [7.096, 8.258, 5.196], [9.115, 2.919, 6.707], [2.996, 0.625, 3.242], [7.019, 0.431, 1.927], [5.849, 6.459, 7.585], [7.875, 0.633, 8.775], [3.146, 3.506, 2.796], [3.51, 4.145, 8.492], [5.758, 6.605, 3.437], [1.388, 8.474, 1.877], [7.359, 6.561, 1.329], [6.632, 5.112, 5.457], [5.554, 3.883, 3.457], [0.93, 6.898, 8.428], [7.456, 5.587, 9.208], [4.72, 1.732, 1.462], [8.795, 5.847, 7.161], [0.413, 1.788, 9.07], [1.108, 3.218, 1.055], [0.982, 4.294, 4.052], [3.152, 0.969, 7.852], [8.777, 2.563, 0.705], [6.36, 4.01, 0.822], [4.04, 8.587, 4.672], [4.924, 6.017, 0.325], [0.521, 9.322, 4.194]], "Si": [[6.062, 9.883, 0.726], [1.858, 5.481, 4.849], [0.245, 5.598, 7.716], [0.322, 9.871, 5.693], [6.48, 5.561, 0.396], [8.443, 9.279, 9.197], [1.136, 9.673, 0.775], [8.716, 6.084, 2.171], [7.448, 9.314, 6.407], [0.117, 2.031, 0.458], [3.98, 3.785, 4.164], [0.541, 7.96, 3.286], [7.472, 6.625, 7.912], [6.502, 5.185, 3.834], [1.186, 8.514, 8.369], [3.805, 0.428, 1.846], [6.233, 0.914, 8.162], [0.846, 4.745, 0.358], [9.274, 1.719, 5.567], [3.518, 10.11, 9.113]], "Y": [[5.189, 7.109, 5.606], [5.058, 3.907, 6.94], [1.673, 2.783, 7.52], [3.355, 6.354, 8.998], [1.312, 2.196, 3.431], [7.115, 8.497, 2.946], [3.556, 7.472, 2.858], [8.284, 3.113, 8.765], [3.837, 0.454, 5.647], [4.049, 3.679, 0.767], [7.359, 2.558, 2.393], [9.171, 4.526, 5.09]]}}, "structure_relaxed_by_dft": {"cubic_cell_side_angstrom": 10.157, "positions_angstrom": {"N": [[2.677, 0.262, 0.468], [1.147, 5.146, 6.39], [3.607, 5.398, 4.793], [6.265, 2.553, 8.065], [8.922, 2.395, 4.096], [4.854, 9.159, 1.793], [8.006, 4.92, 3.159], [1.561, 6.873, 3.939], [7.984, 8.277, 7.875], [0.302, 4.441, 8.927], [6.01, 10.14, 6.721], [0.912, 1.317, 5.665], [2.858, 8.575, 8.694], [0.082, 9.177, 9.578], [3.954, 2.688, 5.374], [5.257, 0.133, 9.415], [9.106, 7.532, 2.867], [8.815, 0.116, 6.009]], "O": [[7.398, 8.907, 0.294], [2.295, 5.451, 0.552], [9.844, 5.486, 1.196], [0.334, 0.791, 1.514], [0.914, 8.878, 6.811], [7.145, 8.25, 5.209], [9.182, 2.914, 6.721], [2.974, 0.618, 3.239], [6.993, 0.454, 1.942], [5.906, 6.452, 7.576], [7.87, 0.609, 8.777], [3.123, 3.515, 2.78], [3.477, 4.139, 8.468], [5.771, 6.662, 3.464], [1.38, 8.503, 1.903], [7.323, 6.537, 1.31], [6.604, 5.098, 5.437], [5.524, 3.956, 3.38], [0.926, 6.9, 8.456], [7.501, 5.556, 9.2], [4.71, 1.732, 1.477], [8.814, 5.851, 7.143], [0.359, 1.779, 9.071], [1.119, 3.22, 1.038], [0.989, 4.26, 4.085], [3.169, 0.993, 7.863], [8.776, 2.585, 0.708], [6.386, 3.969, 0.766], [4.017, 8.612, 4.74], [4.946, 5.969, 0.255], [0.45, 9.301, 4.198]], "Si": [[6.046, 9.869, 0.745], [1.852, 5.483, 4.845], [0.261, 5.606, 7.711], [0.311, 9.865, 5.7], [6.494, 5.522, 0.358], [8.454, 9.268, 9.228], [1.135, 9.682, 0.779], [8.693, 6.085, 2.143], [7.463, 9.303, 6.431], [0.113, 2.046, 0.461], [3.98, 3.822, 4.126], [0.51, 7.956, 3.276], [7.512, 6.612, 7.917], [6.495, 5.215, 3.819], [1.193, 8.51, 8.364], [3.801, 0.428, 1.856], [6.232, 0.887, 8.168], [0.84, 4.747, 0.354], [9.299, 1.728, 5.578], [3.522, 10.116, 9.111]], "Y": [[5.228, 7.147, 5.632], [5.083, 3.898, 6.929], [1.643, 2.809, 7.53], [3.323, 6.32, 9.009], [1.31, 2.196, 3.443], [7.119, 8.547, 2.977], [3.534, 7.488, 2.974], [8.3, 3.074, 8.75], [3.841, 0.479, 5.664], [4.062, 3.656, 0.77], [7.364, 2.576, 2.41], [9.169, 4.516, 5.081]]}}, "run_times": ["a learned potential's quench at 7 K/ps in LAMMPS, 4 melts to a run, 4 runs (399 atoms): 2,966 to 3,333 s each on 4 vCPUs (AMD EPYC, Intel Xeon).", "a learned potential's quench of 6 small cells in LAMMPS (78 atoms): 165 s on 4 vCPUs (AMD EPYC).", "r²SCAN relaxation, 6 runs (78 to 81 atoms): 28 to 60 s each on 16 vCPUs (AMD EPYC, Intel Xeon).", "r²SCAN single point, 6 runs (78 to 81 atoms): 7 to 26 s each on 16 vCPUs (AMD EPYC, Intel Xeon).", "HSE06 single point, 6 runs (78 to 81 atoms): 14 to 28 s each on 16 vCPUs (AMD EPYC, Intel Xeon)."]}